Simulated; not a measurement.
{"material": "P-62m Pd₂Si(0001) on Pa-3 SrN₂O₆(111)", "family": "metals on semiconductors and insulators", "design": {"substrate": "SrN2O6", "film": "Pd2Si", "fit": 1}, "method": "One abrupt interface between two stoichiometric slabs in vacuum, at 0 K, with the film strained to the substrate. Indices are on the axes of each space group's standard setting. Each crystal was relaxed beforehand in r²SCAN+rVV10 in VASP. The learned potential PET-MAD ranked its faces and endings, and with D3 chose the arrangement, and but for magnetic metals and some other magnets set the film's thinning and inner displacements and each slab's far face, which DFT holds as they are. r²SCAN+rVV10 in our DFT code (PAW, 480 eV, dipole correction) relaxed up to 6 Å on each side of the interface, and the same atoms of each slab alone, for up to three pairs of endings. The values are those of the pair with the highest work of separation less the cost of its two cuts, which is the potential's less what the bare slabs gain in DFT. Band edges are those of the unstrained bulk crystals in HSE06, plus any spin–orbit shift from r²SCAN in VASP, lined up by the atoms' potentials in each slab's middle, and followed to the interface along any field there.", "check_against_measurements": {"summary": "The barriers were compared with published measurements on 249 pairs, whatever face was measured and with a pair's two barriers related by its measured gap, and were 0.45 eV off for electrons and 0.53 for holes (root mean square), with the largest misses on wide gaps. Their differences between two substrates under one metal beat predicting none, though for electrons only narrowly without the gaps of over 5 eV, but those between two metals on one substrate didn't: they were 0.44 eV off against 0.38, though 70% of those measured at 0.2 eV or more had the right sign. The works were compared with those of 62 pairs, mostly from liquid drops on ceramics or glass and then raised by 28% (the median by which the solid metals' calculated surface energies exceed their liquids' measured surface tensions), and were 0.76 J/m² too high on average, most of all on nitrides, SiC and diamond, and their differences were worse than predicting none (1.04 against 0.54 J/m²). The dipole is unchecked. Where two metals' barriers were calculated to differ by 0.65 eV or more, the measured difference was typically a third of that, so a ranking of metals is the calculation's, and may not hold in real contacts. The 25 electron barriers that were calculated at 0.6 eV or less, with 1.5 eV or more for holes, were 0.5 eV too low on average. About a fifth of the library was added after this comparison: most of its magnets, ordered alloys and semimetals, every crystal of over 24 atoms, and those with Pr, Nd or a noble gas. Eleven electron barriers with those metals, seven of them Cr's, were then 0.77 eV off, or 0.43 without Cr on BN, which was 2.2 eV too low. Three more were stopped unfinished.", "properties": {"electron barrier": {"bar": "missed, with an error in a change of substrate of 0.63 eV, against a bar of 0.40 and 1.31 for predicting no change", "least_change_taken_as_resolved": "0.65 eV"}, "hole barrier": {"bar": "missed, with an error in a change of substrate of 0.80 eV, against a bar of 0.40 and 1.71 for predicting no change", "least_change_taken_as_resolved": "0.8 eV"}}, "failed": {"a barrier's change between two metals on one substrate": "an error of 0.44 eV, against a bar of 0.40 and 0.38 for predicting no change", "work of separation": "an error in a change of 1.04 J/m², against a bar of 0.45 and 0.54 for predicting no change"}}, "known_limit": "Against measurements of liquid metals on crystals with a gap, this method's works of separation did worse than predicting no change. They are those of ideal, clean faces, and can be many times the measured ones, above all on diamond, SiC and nitrides.", "warnings": ["Only those faces of SrN₂O₆ that have small cells were tried, so it may have one of lower energy.", "Nothing tests how far the two crystals would react in time, or whether this interface could be grown. Other faces, endings or oxygen contents can give very different values."], "substrate": {"formula": "SrN2O6", "space_group": "Pa-3", "lattice_lengths_A": [7.684, 7.684, 7.684], "face": "(111)", "cells_in_the_ending": 1, "outer_planes_before_relaxing": "O₆, N₃ at 0.6 Å, NO₆ at 1.9 Å, Sr₄NO₃ at 2.2 Å", "on_the_relaxed_bare_face": "each element's outermost atom lies at a depth of 0.0 Å for O, 0.6 Å for N and 2.0 Å for Sr", "hse06_gap_eV": 5.78, "r2scan_rvv10_gap_without_spin_orbit_coupling_eV": 4.31, "spin_orbit_coupling_included": true, "bare_ionisation_energy_eV": 9.87, "bare_electron_affinity_eV": 4.09}, "film": {"formula": "Pd2Si", "space_group": "P-62m", "lattice_lengths_A": [6.466, 6.466, 3.492], "face": "(0001)", "cells_in_the_ending": 1, "outer_planes_before_relaxing": "Pd₃Si, Pd₃Si₂ at 1.7 Å", "on_the_relaxed_bare_face": "each element's outermost atom lies at a depth of 0.0 Å for Si and 0.1 Å for Pd", "note": "The lattice lengths are the unstrained crystal's, and the bare levels the strained film's.", "bare_work_function_eV": 4.69}, "fit": "3 cells of Pd₂Si(0001) on 1 of SrN₂O₆(111), with [01-10] along [10-1], in 102.3 Å² and 288 atoms; the film is strained by −3.0% and −3.0% in the plane and +5.1% along its normal", "values": {"electron_barrier_eV": 0.72, "hole_barrier_eV": 5.06, "work_of_separation_J_per_m2": 0.43, "shortest_distance_across_A": 2.31, "interface_dipole_eV": -0.12}, "standard_errors": {}, "definitions": {"electron_barrier_eV": "The substrate's conduction edge less the Fermi level.", "hole_barrier_eV": "The Fermi level less the substrate's valence edge.", "work_of_separation_J_per_m2": "The energy to part the interface into two relaxed slabs, with the film still strained.", "shortest_distance_across_A": "The shortest distance between an atom of the substrate and one of the film.", "interface_dipole_eV": "How far joining raises the film's levels against the substrate's, from where a common vacuum level puts them."}, "search": ["the learned potential PET-MAD, with D3's dispersion, relaxed 32 placings of 2 pairs of endings, and has a work of separation of 0.63 J/m² for this one", "SrN₂O₆ ends, before relaxing and in one cell of its face, in O₆, N₃ at 0.6 Å, NO₆ at 1.9 Å, Sr₄NO₃ at 2.2 Å", "Pd₂Si ends, before relaxing and in one cell of its face, in Pd₃Si, Pd₃Si₂ at 1.7 Å"], "other_endings": ["in the same DFT with Pd₂Si ending in Pd₃Si₂, Pd₃Si at 1.7 Å, which ranks 0.06 J/m² behind: electron barrier 0.69 eV, hole barrier 5.10 eV, dipole −0.14 eV and work of separation 0.36 J/m², with a bare work function of 4.64 eV for Pd₂Si and Pd–O nearest across (its joined cell's furthest atom, of O, moved 0.84 Å)"], "bonding": "shortest distance across 2.31 Å (Pd–O, the film's atom first); contacts within 1.17 times their covalent radii and 0.7 Å of both atoms' shortest: Pd–O 2.9 per nm² at 2.31 Å", "structure": {"cell_A": [[10.867, 0.0, 0.0], [-5.433, 9.411, 0.0], [0.0, 0.0, 50.4]], "symbols": "O O O O O O N N N O O O N O O O Sr Sr Sr Sr O O O N O O O N N N O O O O O O O O O O O O N N N O O O N O O O Sr Sr Sr Sr O O O N O O O N N N O O O O O O O O O O O O N N N O O O N O O O Sr Sr Sr Sr O O O N O O O N N N O O O O O O O O O O O O N N N O O O N O O O Sr Sr Sr Sr O O O N O O O N N N O O O O O O O O O O O O N N N O O O N O O O Sr Sr Sr Sr O O O N O O O N N N O O O O O O Pd Pd Pd Si Si Pd Pd Pd Si Pd Pd Pd Si Si Pd Pd Pd Si Pd Pd Pd Si Si Pd Pd Pd Si Pd Pd Pd Si Si Pd Pd Pd Si Pd Pd Pd Si Si Pd Pd Pd Si Pd Pd Pd Si Si Pd Pd Pd Si Pd Pd Pd Si Si Pd Pd Pd Si Pd Pd Pd Si Si Pd Pd Pd Si Pd Pd Pd Si Si Pd Pd Pd Si Pd Pd Pd Si Si Pd Pd Pd Si Pd Pd Pd Si Si Pd Pd Pd Si Pd Pd Pd Si Si Pd Pd Pd Si", "substrate_atoms": 180, "positions_from_the_learned_potential_A": [[3.96, 6.55, 6.92], [3.21, 0.15, 6.9], [9.08, 2.73, 6.9], [-1.39, 7.55, 6.88], [-0.44, 4.44, 6.87], [1.8, 6.83, 6.87], [-1.68, 8.59, 7.47], [-1.19, 3.68, 7.47], [2.84, 6.57, 7.47], [-1.38, 3.85, 8.72], [2.78, 6.3, 8.72], [-1.42, 8.68, 8.71], [10.86, 0.0, 8.71], [-4.43, 8.67, 8.72], [0.13, 1.24, 8.7], [4.28, 8.91, 8.72], [0.0, 6.27, 8.79], [5.36, 6.28, 9.04], [2.75, 1.5, 9.04], [8.18, 1.63, 9.04], [4.31, 3.71, 8.67], [5.48, 1.89, 8.69], [6.48, 3.81, 8.71], [5.42, 3.14, 8.68], [1.39, 8.74, 9.24], [-2.85, 6.25, 9.25], [1.44, 3.83, 9.24], [1.74, 4.09, 10.43], [1.01, 8.87, 10.43], [-2.76, 5.86, 10.43], [1.28, 5.1, 10.99], [0.36, 7.96, 10.99], [-1.65, 5.76, 10.98], [7.06, 5.58, 11.07], [2.52, 3.33, 11.06], [6.73, 0.51, 11.06], [3.8, 0.62, 11.29], [8.44, 2.99, 11.3], [4.06, 5.81, 11.3], [9.59, 1.15, 11.32], [5.08, 7.73, 11.33], [1.64, 0.55, 11.32], [9.18, 2.18, 11.9], [4.39, 6.86, 11.9], [2.73, 0.37, 11.9], [4.02, 7.03, 13.08], [-2.67, 9.38, 13.08], [-1.35, 2.41, 13.08], [5.43, 3.14, 13.27], [6.5, 2.47, 13.27], [5.48, 4.4, 13.27], [4.32, 2.55, 13.27], [-0.0, 0.0, 13.42], [5.43, 0.0, 13.42], [-2.72, 4.71, 13.42], [2.72, 4.71, 13.42], [-1.07, 6.95, 13.57], [-0.05, 5.02, 13.57], [1.11, 6.86, 13.57], [0.0, 6.27, 13.57], [1.41, 2.38, 13.76], [8.1, 0.03, 13.76], [6.79, 7.0, 13.76], [-3.74, 7.25, 14.95], [1.03, 2.54, 14.95], [2.72, 9.03, 14.95], [-4.13, 8.31, 15.5], [0.3, 1.68, 15.5], [3.83, 8.83, 15.5], [1.65, 8.8, 15.58], [-3.02, 6.44, 15.58], [1.36, 3.58, 15.58], [-1.65, 3.75, 15.7], [3.02, 6.11, 15.7], [-1.36, 8.97, 15.7], [4.13, 4.23, 15.77], [5.13, 1.46, 15.77], [7.04, 3.72, 15.77], [3.74, 5.3, 16.33], [4.41, 0.59, 16.33], [8.15, 3.52, 16.33], [4.02, 0.76, 17.52], [8.2, 3.1, 17.52], [4.08, 5.55, 17.52], [0.0, 6.27, 17.71], [1.07, 5.6, 17.71], [0.05, 7.53, 17.71], [-1.11, 5.69, 17.71], [5.43, 3.14, 17.86], [0.0, 3.14, 17.86], [2.72, 7.84, 17.86], [-2.72, 7.84, 17.86], [9.8, 0.67, 18.0], [5.39, 8.15, 18.0], [1.11, 0.59, 18.0], [-0.0, 0.0, 18.0], [6.85, 5.51, 18.2], [2.67, 3.17, 18.2], [6.79, 0.72, 18.2], [7.12, 0.98, 19.38], [6.46, 5.68, 19.38], [2.72, 2.75, 19.38], [6.74, 2.04, 19.94], [5.73, 4.82, 19.94], [3.83, 2.56, 19.94], [1.65, 2.53, 20.02], [7.85, 0.17, 20.02], [6.8, 6.72, 20.02], [3.78, 6.88, 20.13], [-2.42, 9.25, 20.13], [-1.36, 2.69, 20.13], [-1.3, 7.37, 20.21], [-0.3, 4.6, 20.21], [1.6, 6.85, 20.21], [-1.69, 8.43, 20.76], [-1.03, 3.73, 20.76], [2.72, 6.66, 20.76], [-1.41, 3.9, 21.95], [2.76, 6.24, 21.95], [-1.35, 8.69, 21.95], [-0.0, 0.0, 22.14], [-4.37, 8.74, 22.15], [0.05, 1.26, 22.15], [4.32, 8.82, 22.15], [0.0, 6.27, 22.29], [5.43, 6.27, 22.29], [2.72, 1.57, 22.29], [8.15, 1.57, 22.29], [4.37, 3.81, 22.44], [5.39, 1.88, 22.44], [6.55, 3.72, 22.44], [5.43, 3.14, 22.44], [1.41, 8.65, 22.63], [-2.76, 6.31, 22.63], [1.35, 3.86, 22.63], [1.69, 4.09, 23.81], [1.05, 8.83, 23.81], [-2.73, 5.91, 23.8], [1.27, 5.12, 24.4], [0.38, 7.95, 24.41], [-1.64, 5.77, 24.41], [7.07, 5.64, 24.42], [2.46, 3.31, 24.41], [6.78, 0.47, 24.42], [3.8, 0.7, 24.68], [8.36, 2.94, 24.69], [4.15, 5.78, 24.69], [9.59, 1.16, 24.69], [5.07, 7.74, 24.69], [1.64, 0.54, 24.69], [9.15, 2.17, 25.28], [4.42, 6.85, 25.28], [2.73, 0.42, 25.28], [4.04, 7.02, 26.47], [2.77, 0.01, 26.47], [-1.37, 2.42, 26.46], [5.44, 3.15, 27.1], [6.58, 2.64, 27.1], [5.31, 4.4, 27.11], [4.42, 2.42, 27.07], [0.01, 0.01, 26.68], [-0.02, 9.39, 26.62], [-2.68, 4.71, 26.62], [2.71, 4.74, 26.61], [-1.04, 6.98, 27.3], [-0.08, 5.03, 27.31], [1.13, 6.84, 27.31], [0.0, 6.28, 27.32], [1.43, 2.48, 26.9], [8.01, 0.02, 26.89], [6.86, 6.94, 26.89], [6.77, 6.91, 28.14], [1.51, 2.43, 28.14], [8.02, 0.12, 28.13], [6.26, 7.9, 28.73], [0.93, 1.49, 28.74], [9.13, 0.09, 28.73], [6.95, 0.24, 28.77], [7.2, 5.92, 28.77], [2.17, 3.29, 28.77], [2.2, 0.88, 43.53], [-0.33, 4.02, 43.53], [3.65, 4.64, 43.53], [5.46, 3.18, 43.27], [1.84, 3.18, 43.26], [5.79, 5.08, 41.69], [1.51, 5.09, 41.7], [3.65, 2.52, 41.7], [3.65, 6.32, 41.77], [2.23, 0.86, 39.88], [-0.37, 4.0, 39.88], [3.65, 4.68, 39.88], [5.46, 3.18, 39.82], [1.84, 3.18, 39.82], [5.82, 5.07, 38.06], [1.49, 5.06, 38.06], [3.65, 2.55, 38.06], [3.65, 6.32, 38.06], [2.23, 0.86, 36.22], [-0.37, 4.0, 36.22], [3.65, 4.68, 36.22], [5.46, 3.18, 36.22], [1.84, 3.18, 36.22], [5.81, 5.06, 34.41], [1.49, 5.07, 34.42], [3.65, 2.55, 34.41], [3.67, 6.32, 34.42], [2.23, 0.89, 32.58], [-0.37, 3.99, 32.64], [3.64, 4.67, 32.59], [5.46, 3.18, 32.42], [1.83, 3.19, 32.41], [5.74, 5.03, 30.82], [1.44, 5.15, 30.87], [3.72, 2.5, 30.82], [3.61, 6.26, 30.72], [2.2, 7.16, 43.53], [5.1, 0.88, 43.53], [9.08, 1.5, 43.53], [0.03, 0.04, 43.27], [7.27, 0.05, 43.26], [0.35, 1.94, 41.69], [6.94, 1.95, 41.7], [3.65, 8.79, 41.7], [-1.78, 3.18, 41.77], [2.23, 7.14, 39.88], [5.07, 0.86, 39.88], [9.08, 1.55, 39.88], [0.03, 0.05, 39.82], [7.27, 0.05, 39.82], [0.38, 1.94, 38.06], [6.92, 1.93, 38.06], [3.65, 8.82, 38.06], [-1.78, 3.18, 38.06], [2.23, 7.14, 36.22], [5.07, 0.86, 36.22], [9.08, 1.55, 36.22], [0.03, 0.05, 36.22], [7.27, 0.05, 36.22], [0.37, 1.9, 34.41], [6.92, 1.93, 34.41], [3.69, 8.83, 34.41], [-1.8, 3.17, 34.42], [2.25, 7.14, 32.64], [5.09, 0.86, 32.59], [9.06, 1.53, 32.58], [0.03, 0.04, 32.42], [7.27, 0.04, 32.41], [0.28, 2.0, 30.88], [6.93, 2.02, 30.82], [3.65, 8.7, 30.88], [-1.81, 3.24, 30.72], [7.63, 4.02, 43.53], [5.1, 7.16, 43.53], [-1.78, 7.78, 43.53], [0.03, 6.32, 43.27], [-3.6, 6.32, 43.26], [0.35, 8.22, 41.69], [-3.92, 8.22, 41.7], [-1.78, 5.65, 41.7], [3.65, 0.05, 41.77], [7.67, 4.0, 39.88], [5.07, 7.14, 39.88], [-1.78, 7.82, 39.88], [0.03, 6.32, 39.82], [-3.6, 6.32, 39.82], [0.38, 8.21, 38.06], [-3.95, 8.2, 38.06], [-1.79, 5.68, 38.06], [3.65, 0.05, 38.06], [7.67, 4.0, 36.22], [5.07, 7.14, 36.22], [-1.78, 7.82, 36.22], [0.03, 6.32, 36.22], [-3.59, 6.32, 36.22], [0.38, 8.21, 34.42], [-3.97, 8.23, 34.41], [-1.79, 5.68, 34.42], [3.64, 0.07, 34.42], [7.66, 4.02, 32.59], [5.09, 7.12, 32.58], [-1.79, 7.83, 32.64], [0.03, 6.32, 32.52], [-3.58, 6.32, 32.41], [0.33, 8.12, 30.87], [-3.84, 8.27, 30.87], [-1.69, 5.68, 30.87], [3.72, 0.04, 30.72]], "relaxed_positions_A": [[3.96, 6.55, 6.92], [3.21, 0.15, 6.9], [9.08, 2.73, 6.9], [-1.39, 7.55, 6.88], [-0.44, 4.44, 6.87], [1.8, 6.83, 6.87], [-1.68, 8.59, 7.47], [-1.19, 3.68, 7.47], [2.84, 6.57, 7.47], [-1.38, 3.85, 8.72], [2.78, 6.3, 8.72], [-1.42, 8.68, 8.71], [10.86, 0.0, 8.71], [-4.43, 8.67, 8.72], [0.13, 1.24, 8.7], [4.28, 8.91, 8.72], [0.0, 6.27, 8.79], [5.36, 6.28, 9.04], [2.75, 1.5, 9.04], [8.18, 1.63, 9.04], [4.31, 3.71, 8.67], [5.48, 1.89, 8.69], [6.48, 3.81, 8.71], [5.42, 3.14, 8.68], [1.39, 8.74, 9.24], [-2.85, 6.25, 9.25], [1.44, 3.83, 9.24], [1.74, 4.09, 10.43], [1.01, 8.87, 10.43], [-2.76, 5.86, 10.43], [1.28, 5.1, 10.99], [0.36, 7.96, 10.99], [-1.65, 5.76, 10.98], [7.06, 5.58, 11.07], [2.52, 3.33, 11.06], [6.73, 0.51, 11.06], [3.8, 0.62, 11.29], [8.44, 2.99, 11.3], [4.06, 5.81, 11.3], [9.59, 1.15, 11.32], [5.08, 7.73, 11.33], [1.64, 0.55, 11.32], [9.18, 2.18, 11.9], [4.39, 6.86, 11.9], [2.73, 0.37, 11.9], [4.02, 7.03, 13.08], [-2.67, 9.38, 13.08], [-1.35, 2.41, 13.08], [5.43, 3.14, 13.27], [6.5, 2.47, 13.27], [5.48, 4.4, 13.27], [4.32, 2.55, 13.27], [0.0, 0.0, 13.42], [5.43, 0.0, 13.42], [-2.72, 4.71, 13.42], [2.72, 4.71, 13.42], [-1.07, 6.95, 13.57], [-0.05, 5.02, 13.57], [1.11, 6.86, 13.57], [0.0, 6.27, 13.57], [1.41, 2.38, 13.76], [8.1, 0.03, 13.76], [6.79, 7.0, 13.76], [-3.74, 7.25, 14.95], [1.03, 2.54, 14.95], [2.72, 9.03, 14.95], [-4.13, 8.31, 15.5], [0.3, 1.68, 15.5], [3.83, 8.83, 15.5], [1.65, 8.8, 15.58], [-3.02, 6.44, 15.58], [1.36, 3.58, 15.58], [-1.65, 3.75, 15.7], [3.02, 6.11, 15.7], [-1.36, 8.97, 15.7], [4.13, 4.23, 15.77], [5.13, 1.46, 15.77], [7.04, 3.72, 15.77], [3.74, 5.3, 16.33], [4.41, 0.59, 16.33], [8.15, 3.52, 16.33], [4.02, 0.76, 17.52], [8.2, 3.1, 17.52], [4.08, 5.55, 17.52], [0.0, 6.27, 17.71], [1.07, 5.6, 17.71], [0.05, 7.53, 17.71], [-1.11, 5.69, 17.71], [5.43, 3.14, 17.86], [0.0, 3.14, 17.86], [2.72, 7.84, 17.86], [-2.72, 7.84, 17.86], [9.8, 0.67, 18.0], [5.39, 8.15, 18.0], [1.11, 0.59, 18.0], [0.0, 0.0, 18.0], [6.85, 5.51, 18.2], [2.67, 3.17, 18.2], [6.79, 0.72, 18.2], [7.12, 0.98, 19.38], [6.46, 5.68, 19.38], [2.72, 2.75, 19.38], [6.74, 2.04, 19.94], [5.73, 4.82, 19.94], [3.83, 2.56, 19.94], [1.65, 2.53, 20.02], [7.85, 0.17, 20.02], [6.8, 6.72, 20.02], [3.78, 6.88, 20.13], [-2.42, 9.25, 20.13], [-1.36, 2.69, 20.13], [-1.3, 7.37, 20.21], [-0.3, 4.6, 20.21], [1.6, 6.85, 20.21], [-1.69, 8.43, 20.76], [-1.03, 3.73, 20.76], [2.72, 6.66, 20.76], [-1.41, 3.9, 21.95], [2.76, 6.24, 21.95], [-1.35, 8.69, 21.95], [0.0, 0.0, 22.14], [-4.37, 8.74, 22.15], [0.05, 1.26, 22.15], [4.32, 8.82, 22.15], [0.0, 6.27, 22.29], [5.43, 6.27, 22.29], [2.72, 1.57, 22.29], [8.15, 1.57, 22.29], [4.37, 3.81, 22.44], [5.39, 1.88, 22.44], [6.55, 3.72, 22.44], [5.43, 3.14, 22.44], [1.41, 8.65, 22.63], [-2.76, 6.31, 22.63], [1.35, 3.86, 22.63], [1.71, 4.11, 23.81], [1.02, 8.84, 23.81], [-2.72, 5.88, 23.81], [1.3, 5.15, 24.38], [0.33, 7.96, 24.38], [-1.62, 5.72, 24.39], [7.08, 5.6, 24.41], [2.48, 3.34, 24.41], [6.75, 0.48, 24.41], [3.82, 0.69, 24.63], [8.36, 2.96, 24.64], [4.12, 5.78, 24.63], [9.56, 1.16, 24.63], [5.09, 7.72, 24.63], [1.65, 0.57, 24.63], [9.13, 2.17, 25.23], [4.43, 6.84, 25.23], [2.75, 0.43, 25.22], [4.07, 7.03, 26.41], [2.77, 0.03, 26.41], [-1.39, 2.39, 26.41], [5.44, 3.15, 26.95], [6.54, 2.54, 26.96], [5.42, 4.4, 26.96], [4.37, 2.5, 26.94], [0.01, 0.02, 26.68], [-0.02, 9.4, 26.71], [-2.68, 4.7, 26.71], [2.72, 4.75, 26.7], [-1.06, 6.94, 27.13], [-0.03, 5.03, 27.13], [1.11, 6.88, 27.13], [0.01, 6.28, 27.12], [1.44, 2.47, 26.82], [8.03, 0.02, 26.81], [6.86, 6.96, 26.81], [6.81, 6.97, 28.08], [1.48, 2.41, 28.08], [8.06, 0.08, 28.07], [6.33, 7.97, 28.66], [0.85, 1.5, 28.67], [9.17, 0.01, 28.65], [7.0, 0.2, 28.72], [7.24, 5.98, 28.73], [2.14, 3.27, 28.72], [2.18, 0.88, 43.52], [-0.35, 4.02, 43.51], [3.64, 4.64, 43.51], [5.45, 3.18, 43.25], [1.82, 3.18, 43.25], [5.78, 5.08, 41.68], [1.5, 5.08, 41.68], [3.64, 2.51, 41.68], [3.64, 6.32, 41.75], [2.22, 0.86, 39.87], [-0.38, 4.0, 39.87], [3.64, 4.68, 39.87], [5.45, 3.18, 39.8], [1.83, 3.18, 39.81], [5.81, 5.07, 38.04], [1.48, 5.06, 38.04], [3.63, 2.54, 38.04], [3.64, 6.32, 38.04], [2.22, 0.86, 36.21], [-0.38, 4.0, 36.21], [3.64, 4.68, 36.21], [5.45, 3.18, 36.21], [1.83, 3.18, 36.21], [5.78, 5.06, 34.4], [1.49, 5.06, 34.4], [3.68, 2.54, 34.4], [3.65, 6.31, 34.39], [2.22, 0.88, 32.58], [-0.37, 3.99, 32.61], [3.61, 4.66, 32.56], [5.45, 3.18, 32.42], [1.82, 3.18, 32.42], [5.7, 5.04, 30.8], [1.45, 5.17, 30.83], [3.72, 2.47, 30.79], [3.61, 6.29, 30.71], [2.18, 7.15, 43.52], [5.09, 0.88, 43.51], [9.07, 1.5, 43.51], [0.02, 0.04, 43.25], [7.26, 0.04, 43.25], [0.34, 1.94, 41.68], [6.93, 1.95, 41.68], [3.64, 8.79, 41.68], [-1.8, 3.18, 41.75], [2.22, 7.13, 39.87], [5.05, 0.86, 39.87], [9.07, 1.54, 39.87], [0.02, 0.04, 39.8], [7.26, 0.04, 39.81], [0.37, 1.93, 38.04], [6.91, 1.92, 38.04], [3.63, 8.82, 38.04], [-1.8, 3.18, 38.04], [2.22, 7.13, 36.21], [5.05, 0.86, 36.21], [9.07, 1.54, 36.21], [0.02, 0.04, 36.21], [7.26, 0.04, 36.21], [0.35, 1.91, 34.41], [6.91, 1.93, 34.4], [3.69, 8.81, 34.41], [-1.81, 3.18, 34.39], [2.23, 7.15, 32.62], [5.09, 0.85, 32.56], [9.05, 1.53, 32.58], [0.02, 0.04, 32.46], [7.27, 0.04, 32.42], [0.27, 1.98, 30.85], [6.93, 2.03, 30.8], [3.66, 8.71, 30.85], [-1.81, 3.22, 30.71], [7.62, 4.02, 43.52], [5.09, 7.15, 43.51], [-1.8, 7.77, 43.51], [0.02, 6.31, 43.25], [-3.61, 6.32, 43.25], [0.34, 8.21, 41.68], [-3.94, 8.22, 41.68], [-1.8, 5.65, 41.68], [3.64, 0.04, 41.75], [7.65, 4.0, 39.87], [5.05, 7.13, 39.87], [-1.8, 7.82, 39.87], [0.02, 6.32, 39.8], [-3.61, 6.32, 39.81], [0.37, 8.21, 38.04], [-3.96, 8.2, 38.04], [-1.8, 5.68, 38.04], [3.64, 0.04, 38.04], [7.66, 4.0, 36.21], [5.05, 7.13, 36.21], [-1.8, 7.82, 36.21], [0.02, 6.32, 36.21], [-3.61, 6.32, 36.21], [0.36, 8.21, 34.41], [-3.96, 8.21, 34.41], [-1.77, 5.67, 34.4], [3.64, 0.06, 34.38], [7.64, 4.03, 32.57], [5.07, 7.12, 32.58], [-1.8, 7.82, 32.61], [0.02, 6.32, 32.5], [-3.6, 6.33, 32.43], [0.3, 8.13, 30.84], [-3.87, 8.26, 30.85], [-1.7, 5.66, 30.83], [3.68, 0.02, 30.71]], "largest_force_eV_per_A": 0.192}, "run_times": ["structure search with the learned potential PET-MAD and D3 (288 atoms): 1,561 s on 16 vCPUs (AMD EPYC).", "r²SCAN+rVV10 potentials and edges of a bulk crystal in our DFT code (36 atoms): 6 s on 16 vCPUs (AMD EPYC).", "HSE06 band edges of a bulk crystal in our DFT code (36 atoms): 16 s on 60 vCPUs (AMD EPYC).", "r²SCAN+rVV10 relaxation of a slab in our DFT code, 6 runs (108 to 288 atoms): 132 to 3,698 s each on 16 vCPUs (AMD EPYC, Intel Xeon).", "r²SCAN+rVV10 single point of a slab in our DFT code, 2 runs (288 atoms): 491 to 693 s each on 60 vCPUs (Intel Xeon).", "r²SCAN+rVV10 single point of a slab in our DFT code, 3 runs (108 to 180 atoms): 177 to 295 s each on 16 vCPUs (Intel Xeon)."]}